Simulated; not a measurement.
{"formula": "Cs2LuF5", "space_group": "C2/m", "property": "effective masses", "method": {"name": "r²SCAN without spin–orbit coupling or phonons, as the bare bands' conductivity masses, averaged over each edge's carriers at 300 K", "program": "The DFT code and BoltzTraP2 26.3.1", "known_error": "We have no test on bands as narrow as its holes', whose masses depend strongly on the functional, and whose real carriers often hop as small polarons, while in our tests the electrons' masses of 12 semiconductors were 8% off HSE06's."}, "notes": ["A carrier's mass is the harmonic mean over directions.", "The distance to the next band is the least at one k-point, among the states within 0.1 eV of the edge.", "A density-of-states mass gives the effective density of states at 300 K, and can lie under the conductivity mass where a band isn't parabolic.", "Spin–orbit coupling on its heavy atoms can change the masses markedly.", "r²SCAN puts lutetium's filled 4f level too high, so it may form the valence top here or mix into it, where a real crystal's doesn't.", "Values are capped at 50 mₑ. A heavier mass is only rough, and the interpolation's noise can make it far too light.", "The remaining notes are on the crystal's structure and ground state.", "r²SCAN puts Lu's filled 4f levels above fluorine's 2p band, so a fluoride's gap can be too narrow in r²SCAN. In our tests two Lu fluorides' gaps lay 1.2 to 1.3 eV under those with Y in place of Lu, against 0.2 to 0.3 in HSE06.", "The gap of a halide in r²SCAN is typically 25 to 35% too narrow, by our tests."], "values": {"electron_mass_mₑ": 0.48, "electron_masses_by_direction_mₑ": {"at 10° from the normal to the ab plane": 0.46, "along b": 0.47, "at 10° from a": 0.5}, "electron_density_of_states_mass_mₑ": 0.47, "effective_density_of_conduction_states_at_300_K_per_cm3": 8.1e+18, "conduction_bottom_at": "Γ", "distance_to_the_next_conduction_band_eV": 1.17, "hole_mass_mₑ": "over 50", "hole_masses_by_direction_mₑ": {"along b": 43, "at 28° from the normal to the ab plane": "over 50", "at 7° from [10−1]": "over 50"}, "hole_density_of_states_mass_mₑ": 24, "effective_density_of_valence_states_at_300_K_per_cm3": 2.9e+21, "valence_top_at": "Γ", "distance_to_the_next_valence_band_eV": 0.0}, "structure": {"cell": {"a": 14.814, "b": 6.353, "c": 8.135, "beta": 119.7}, "sites": [["Cs", "4i", 0.0209, 0, 0.7549], ["Cs", "4i", 0.332, 0, 0.7231], ["Lu", "4i", 0.3149, 0, 0.2168], ["F", "4e", 0.25, 0.25, 0], ["F", "4i", 0.1655, 0, 0.1949], ["F", "4i", 0.4398, 0, 0.161], ["F", "8j", 0.1332, 0.2605, 0.5802]], "relaxed_in": "r²SCAN", "starting_structure": "a guess, made by putting other elements into another crystal's structure, and relaxing or resizing it with learned potentials"}, "ground_state": {"method": "r²SCAN", "program": "dft", "energy_above_hull_meV_per_atom": 0, "magnetic_order": "none"}, "notes_on_the_results": {"notes": ["Holes, whose edge lies at Γ: 43.3 mₑ along b, 70 at 28° from the normal to the ab plane and 370 at 7° from [10−1], with a harmonic mean of 75. Their density-of-states mass, with all bands and valleys, is 23.9 mₑ. At the edge's own wavevector, the next band lies 0.04 eV lower. Among the states within 0.1 eV of the edge, that vertical distance falls to zero."]}, "run_times": {"this_property": ["r²SCAN single point with band energies, 5 runs (16 atoms, 36 k-points): from 9 s (bands at 50 k-points) to 40 s (bands at 320 k-points) on 16 vCPUs, summing to 98 s.", "r²SCAN single point with band energies (16 atoms, 36 k-points, bands at 5 k-points): 21 s on 4 vCPUs (Intel Xeon).", "BoltzTraP2, band interpolation and Boltzmann transport (16 atoms, 13 bands, 242 irreducible k-points): 15 s on 4 vCPUs (AMD EPYC).", "Together these used 29 vCPU-minutes."]}}